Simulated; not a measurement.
{"property": "ideal shear strength", "host": "NiAl", "host_structure": "B2", "load": "shear on (1 2 3) along [-1 -1 1]", "series": ["Ideal strengths of B2 NiAl", "The ideal strength of B2 crystals in shear on (1 2 3) along [-1 -1 1]"], "definition": "The crystal's (1 2 3) planes, whose normal is z, are sheared evenly towards [-1 -1 1], which is x, with its atoms and the other five stresses relaxed. The ideal strength is the first peak of the true stress against the engineering strain, along a path that keeps the cell's periodicity and the symmetry that the load leaves. It is an upper bound for a crystal with no defects, and real ones usually fail far below it.", "method": "r²SCAN, PBEsol and RPBE each relaxed the crystal and followed its own path, in VASP 6.6.1 (a patched build), in a cell of 2 atoms with 6,750 k-points and Methfessel–Paxton smearing of 0.2 eV. All values are from plane waves to 600 eV and the PAW datasets Ni_sv_GW and Al. Stresses were corrected for the basis's Pulay stress. An optimiser of ours relaxed whatever the load's symmetry leaves free, until what was left should change the stress by about 1% or 0.02 GPa, though a point, even the peak, can be some 6% high where the crystal is about to give way. The highest point was then nudged, within that symmetry, and relaxed again more tightly. A fall of under 2% or 0.12 GPa isn't counted as a peak. The peak is the highest calculated point, so its strain can be off by half a step, and its stress can be about 2% low. The runs had no spin, and at the highest stress a start from parallel moments found no lower state. r²SCAN's path was tested near its highest stress, and further back if it was unstable there. The test took the phonons by finite displacements (Phonopy), at the 16 wavevectors of a supercell of 32 atoms with 160 k-points, and long waves in every direction from the elastic constants under that stress. It misses instabilities at other wavevectors, and any that has healed by that strain. Wavevectors are in the conventional cell's reciprocal vectors. There is no spin–orbit coupling, zero-point motion or temperature.", "known_errors": "On the cases calculated so far, the main method missed its check against published measurements, most of them taken from abstracts or at second hand: a crystal's lowest limit in shear differed from the stress at an indenter's first pop-in by 38% (1.9 GPa) at the median of 22 crystals, and was the higher in 12, and the order was right in 83% of the pairs whose measurements differ by over 30%. In a sample of cases, a finer k-mesh with less smearing moved most peaks by under 1%, but several metals' by up to 7%. Where a curve pauses, the mesh can also decide whether that pause counts as the first peak, and so change the value severalfold. Single points in a second code, our DFT code, on the same structures gave most peak stresses within 2%, and all over 1 GPa within 6%. A metal's first slope is less certain than its peak. ", "peak_stress_GPa": {"r2SCAN": 8.51, "PBEsol": 8.43, "RPBE": 7.42}, "agreement": "The methods span 1.09 GPa, or 13% of their mean size.", "strain_at_the_peak_percent": {"r2SCAN": 36.8, "PBEsol": 38.5, "RPBE": 38.5}, "how_the_path_ends": {"r2SCAN, PBEsol and RPBE": "The stress passes through a smooth peak."}, "earlier_instability": "In r²SCAN no tested phonon or long wave is clearly unstable at a strain of 35.0%, where the stress is 98% of its highest.", "peak_stress_over_modulus_under_this_load_r2SCAN": 0.156, "unstrained_crystal": {"space_group": "Pm-3m (221)", "conventional_cell_to_which_the_indices_refer": {"r2SCAN": {"a_ang": 2.86}, "PBEsol": {"a_ang": 2.864}, "RPBE": {"a_ang": 2.916}}, "modulus_under_this_load_from_the_elastic_constants_r2SCAN_GPa": 55, "the_same_from_a_parabola_through_the_path's_first_three_points_r2SCAN_GPa": 55, "structure_r2SCAN": {"cell_ang": [[-1.651, 2.207, 0.764], [-1.651, -1.765, 1.529], [1.651, 0.441, 2.293]], "atoms_ang": ["Ni 0.000 0.000 0.000", "Al -0.826 0.441 2.293"]}}, "path_r2SCAN": {"columns": ["strain_percent", "stress_GPa", "energy_meV_per_atom", "volume_change_percent", "strain_along_z_percent", "the_Ni–Ni_bond_that_stretches_most_ang"], "rows": ["0.0 | 0.0 | 0.0 | 0.0 | 0.0 | 2.86", "1.4 | 0.73 | 0.4 | 0.0 | 0.3 | 2.885", "3.5 | 1.66 | 2.2 | 0.1 | 0.7 | 2.923", "7.0 | 3.03 | 8.2 | 0.2 | 1.5 | 2.989", "10.5 | 4.21 | 17.4 | 0.3 | 2.3 | 3.056", "14.0 | 5.02 | 29.0 | 0.5 | 3.1 | 3.125", "17.5 | 5.74 | 42.2 | 0.7 | 3.9 | 3.194", "21.0 | 6.45 | 57.1 | 0.8 | 4.5 | 3.262", "24.5 | 7.07 | 73.6 | 1.0 | 5.1 | 3.329", "28.0 | 7.49 | 91.3 | 1.2 | 5.6 | 3.394", "29.8 | 7.91 | 100.7 | 1.3 | 5.8 | 3.425", "31.5 | 8.09 | 110.5 | 1.4 | 5.9 | 3.456", "35.0 | 8.3 | 130.7 | 1.5 | 6.1 | 3.514", "36.8 | 8.51 | 141.2 | 1.6 | 6.1 | 3.54", "38.5 | 8.47 | 152.0 | 1.7 | 6.0 | 3.566", "42.0 | 8.46 | 173.8 | 1.9 | 5.7 | 3.613", "45.5 | 8.27 | 195.8 | 2.1 | 5.2 | 3.657"]}, "tests_of_stability_r2SCAN": {"columns": ["strain_percent", "lowest_phonon", "stiffness_of_the_softest_long_wave_GPa"], "rows": ["35.0 | 2.66 THz at q = (0, 0.5, 0.5) | 16.1"]}, "path_PBEsol_strain_percent_and_stress_GPa": "0.0 0.0; 1.4 0.69; 3.5 1.58; 7.0 2.83; 10.5 3.87; 14.0 4.76; 17.5 5.54; 21.0 6.21; 24.5 6.92; 28.0 7.4; 31.5 8.0; 35.0 8.23; 38.5 8.43; 42.0 8.33; 45.5 8.05", "path_RPBE_strain_percent_and_stress_GPa": "0.0 0.0; 1.4 0.59; 3.5 1.35; 7.0 2.42; 10.5 3.31; 14.0 4.08; 17.5 4.72; 21.0 5.33; 24.5 5.94; 28.0 6.43; 31.5 6.97; 35.0 7.23; 38.5 7.42; 42.0 7.28; 45.5 7.07", "at_the_highest_stress_r2SCAN": {"space_group": "P-1 (2)", "stresses_xx_yy_zz_yz_xz_xy_GPa_tension_positive": [-0.02, -0.01, -0.02, 0.0, 8.51, 0.01], "bonds_in_the_cell_with_their_lengths_unstrained_and_here_ang": ["1 Ni–Ni: 2.86 to 3.54", "1 Al–Al: 2.86 to 3.54", "2 Ni–Al: 2.48 to 2.64", "2 Ni–Al: 2.48 to 2.60", "2 Ni–Al: 2.48 to 2.49", "2 Ni–Al: 2.48 to 2.48", "1 Ni–Ni: 2.86 to 2.61", "1 Al–Al: 2.86 to 2.61", "1 Ni–Ni: 2.86 to 2.59", "1 Al–Al: 2.86 to 2.59"], "structure": {"cell_ang": [[-1.256, 2.138, 0.811], [-1.188, -1.631, 1.622], [2.522, 0.507, 2.433]], "atoms_ang": ["Ni 0.000 0.000 0.000", "Al 0.039 0.507 2.433"]}}, "run_times": ["r²SCAN relaxation of the crystal, in VASP (2 atoms): 230 s on 16 vCPUs (AMD EPYC).", "r²SCAN relaxations along the path, in VASP, 6 runs (2 atoms): 1,320 to 1,936 s each on 16 vCPUs (AMD EPYC).", "r²SCAN single point at the peak, and a trial of moments, in VASP (2 atoms): 1,531 s on 16 vCPUs (AMD EPYC).", "r²SCAN phonons and stiffness of the unstrained crystal, in VASP (32 atoms): 2,996 s on 32 vCPUs (AMD EPYC).", "r²SCAN phonons and stiffness of the strained crystal, in VASP (32 atoms): 14,502 s on 32 vCPUs (Intel Xeon).", "PBEsol relaxation of the crystal, in VASP (2 atoms): 21 s on 16 vCPUs (AMD EPYC).", "PBEsol relaxations along the path, in VASP, 2 runs (2 atoms): 1,255 to 1,277 s each on 16 vCPUs (AMD EPYC).", "RPBE relaxation of the crystal, in VASP (2 atoms): 35 s on 16 vCPUs (AMD EPYC).", "RPBE relaxations along the path, in VASP, 3 runs (2 atoms): 1,206 to 1,528 s each on 16 vCPUs (AMD EPYC)."]}